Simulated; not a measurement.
{"formula": "SrAl2Cm2O7", "space_group": "I4/mmm", "property": "effective masses", "method": {"name": "r²SCAN without spin–orbit coupling or phonons, as the bare bands' conductivity masses, averaged over each edge's carriers at 300 K", "program": "The DFT code and BoltzTraP2 26.3.1", "known_error": "We have no test on magnets or on f bands, whose masses depend strongly on the functional."}, "notes": ["A carrier's mass is the harmonic mean over directions.", "The distance to the next band is the least at one k-point, among the states within 0.1 eV of the edge.", "The masses are averaged over magnetic domains.", "The moments are held in their order, which a real crystal may have lost at 300 K. Another order, even of nearly the same energy, can halve or double a heavy mass.", "In reality an actinide's 5f bands are much changed by spin–orbit coupling and by correlation, which are left out, so the figures for any edge that is made of them are only a rough guide.", "The remaining notes are on the crystal's structure and ground state.", "Nearly all the compounds of Cm from which the hull is built are copies of like elements' compounds, so a missing competing phase is likelier than usual.", "The gap in r²SCAN is typically 20 to 30% too narrow, by our tests.", "With spin–orbit coupling a gap in r²SCAN is usually too narrow, so it needn't be nearer the real one than the gap without.", "r²SCAN can choose the wrong magnetic order, or give one to a crystal that really has none."], "values": {"electron_mass_mₑ": 1.6, "electron_masses_by_direction_mₑ": {"in the ab plane": 1.3, "along c": 2.9}, "electron_density_of_states_mass_mₑ": 1.4, "effective_density_of_conduction_states_at_300_K_per_cm3": 4.3e+19, "distance_to_the_next_conduction_band_of_its_spin_eV": 0.34, "hole_mass_mₑ": 2.7, "hole_masses_by_direction_mₑ": {"in the ab plane": 1.8, "along c": 36}, "hole_density_of_states_mass_mₑ": 7.0, "effective_density_of_valence_states_at_300_K_per_cm3": 4.7e+20, "distance_to_the_next_valence_band_of_its_spin_eV": 0.11}, "structure": {"cell": {"a": 3.726, "c": 20.005}, "sites": [["Sr", "2a", 0, 0, 0], ["Al", "4e", 0, 0, 0.4071], ["Cm", "4e", 0, 0, 0.1812], ["O", "2b", 0, 0, 0.5], ["O", "4e", 0, 0, 0.2985], ["O", "8g", 0, 0.5, 0.1021]], "relaxed_in": "r²SCAN", "starting_structure": "a guess, made by putting other elements into another crystal's structure, with its cell estimated from like compounds, by learned potentials and a fit to DFT's volumes"}, "ground_state": {"method": "r²SCAN", "program": "dft", "energy_above_hull_meV_per_atom": 0, "magnetic_order": "antiferromagnetic"}, "notes_on_the_results": {"notes": ["The magnetic cell is twice as large as the crystal's primitive cell. That folds the bands, so the next band can be the same one, brought from another wavevector."]}, "run_times": {"this_property": ["r²SCAN single point with band energies, 6 runs (24 atoms, 144 k-points, spin-polarised): from 22 s (bands at 1 k-point) to 2.3 min (bands at 320 k-points) on 16 vCPUs, summing to 6.8 min.", "BoltzTraP2, band interpolation and Boltzmann transport (24 atoms, 14 bands, 438 irreducible k-points): 5 s on 4 vCPUs (AMD EPYC).", "Together these used 1.8 vCPU-hours."]}}